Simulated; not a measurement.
{"series": "Core-level shifts of the host's atoms around a guest on a site of Al next to an interstitial H in rhombohedral LaAlO₃", "what_changes": "the guest and the charge, and with them at times the shape or the kind of site", "about": "These values are gathered from the members' own records, and the series may have further members that aren't given here. A pair of members is compared in the methods that have both. The methods disagree on it if two put it in opposite orders, each by more than any stated margin, and it's otherwise too close to tell if one is within that margin. Signs are counted likewise. A percentage is null where the mean size is within the margin. Agreement between methods doesn't show that they're right.", "quantities": [{"quantity": "the O 1s shift of any O that is bonded to H, or else of the defect's own O, or else of the one whose bonds it changes most, or if our count of bonds finds none, of the one within 5.5 Å that has the largest initial-state shift, against its own site in the perfect crystal (or, if it's on none, the mean of the sites), in eV", "methods_and_checks": ["Each is a ΔSCF shift in VASP, with a whole core hole, on r²SCAN's structure in a cell of 160 sites, and is positive for a higher binding energy. A small v is a vacancy. This method missed its lab check: r²SCAN's shifts of hosts' atoms were a mean 56% off those measured for the same bonds at surfaces, at interfaces and in films, mostly too large at charged defects and too small at neutral ones, and its shifts of guests were 89% off. That of Si–H in silicon had the wrong sign, and no metal's line was checked."], "members": [{"member": "Hf_Al–H_i(0)", "note": "The O is on or near a site of its own, 2.1 Å from the nearest part of the defect, and has 1 Al at 1.85 Å, 1 Hf at 2.07 Å and 3 La at 2.33 to 3.12 Å. Another O shifts the other way, by +0.29 eV in r²SCAN.", "r²SCAN": -0.24, "HSE06": -0.25, "PBEsol": -0.22}, {"member": "Mg_Al–H_i(-2)", "note": "The O is on or near a site of its own, 2.0 Å from the nearest part of the defect, and has 1 Al at 1.83 Å, 1 Mg at 2.06 Å and 4 La at 2.30 to 3.13 Å.", "r²SCAN": -1.03, "HSE06": -1.09, "PBEsol": -0.95}, {"member": "Mg_Al–H_i(0)", "note": "The O is on or near a site of its own, 1.0 Å from the nearest part of the defect, and has 1 H at 0.99 Å, 1 Al at 1.90 Å, 1 Mg at 2.10 Å and 4 La at 2.56 to 2.98 Å.", "r²SCAN": 2.19, "HSE06": 2.19, "PBEsol": 1.99}, {"member": "Si_Al–H_i(0)", "note": "The O is on or near a site of its own, 1.7 Å from the nearest part of the defect, and has 1 Si at 1.72 Å and 4 La at 2.33 to 3.14 Å. Another O's initial-state shift in r²SCAN is the other way, +0.35 eV against this one's -0.28.", "r²SCAN": -0.39, "HSE06": -0.44, "PBEsol": -0.34}], "agreement": {"margin": 0.1, "all methods": {"on_each_member's_sign": {"agree": 4, "disagree": 0}, "on_each_pair's_order": {"agree": 6, "disagree": 0}}, "HSE06 against r²SCAN": {"on_each_member's_sign": {"agree": 4, "disagree": 0}, "on_each_pair's_order": {"agree": 6, "disagree": 0}, "mean_difference": -0.03, "mean_absolute_difference_as_percent_of_the_mean_size": 3.1, "mean_absolute_difference_in_changes_between_members_as_percent_of_their_mean_size": 2.2}, "PBEsol against r²SCAN": {"on_each_member's_sign": {"agree": 4, "disagree": 0}, "on_each_pair's_order": {"agree": 6, "disagree": 0}, "mean_difference": -0.0125, "mean_absolute_difference_as_percent_of_the_mean_size": 9.1, "mean_absolute_difference_in_changes_between_members_as_percent_of_their_mean_size": 8.9}}}, {"quantity": "the Al 2p shift of the defect's own Al, or else of the one whose bonds it changes most, or if our count of bonds finds none, of the one within 5.5 Å that has the largest initial-state shift, against its own site in the perfect crystal (or, if it's on none, the mean of the sites), in eV", "methods_and_checks": ["Each is a ΔSCF shift in VASP, with a whole core hole, on r²SCAN's structure in a cell of 160 sites, and is positive for a higher binding energy. A small v is a vacancy. This method missed its lab check: r²SCAN's shifts of hosts' atoms were a mean 56% off those measured for the same bonds at surfaces, at interfaces and in films, mostly too large at charged defects and too small at neutral ones, and its shifts of guests were 89% off. That of Si–H in silicon had the wrong sign, and no metal's line was checked. In our tests on a few gas molecules, the frozen core of this PAW file for Al put two Al 2p shifts a mean 0.15 eV (12%) off all-electron ΔSCF's in PySCF."], "members": [{"member": "Mg_Al–H_i(-2)", "note": "The Al is on or near a site of its own, 2.8 Å from the nearest part of the defect, and has 6 O at 1.83 to 1.93 Å. It was chosen for its initial-state shift.", "r²SCAN": -0.37, "HSE06": -0.4, "PBEsol": -0.35}, {"member": "Si_Al–H_i(0)", "note": "The Al is on or near a site of its own, 1.8 Å from the nearest part of the defect, and has 1 H at 1.82 Å and 6 O at 1.86 to 2.34 Å.", "r²SCAN": 0.13, "HSE06": 0.13, "PBEsol": 0.12}], "agreement": {"margin": 0.1, "all methods": {"on_each_member's_sign": {"agree": 2, "disagree": 0}, "on_each_pair's_order": {"agree": 1, "disagree": 0}}, "HSE06 against r²SCAN": {"on_each_member's_sign": {"agree": 2, "disagree": 0}, "on_each_pair's_order": {"agree": 1, "disagree": 0}, "mean_difference": -0.015, "mean_absolute_difference_as_percent_of_the_mean_size": 6.0, "mean_absolute_difference_in_changes_between_members_as_percent_of_their_mean_size": 6.0}, "PBEsol against r²SCAN": {"on_each_member's_sign": {"agree": 2, "disagree": 0}, "on_each_pair's_order": {"agree": 1, "disagree": 0}, "mean_difference": 0.005, "mean_absolute_difference_as_percent_of_the_mean_size": 6.0, "mean_absolute_difference_in_changes_between_members_as_percent_of_their_mean_size": 6.0}}}]}